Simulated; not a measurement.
{"property": "wetting of a surface by a metal: the energies of its first pseudomorphic layers", "metal": "Ti", "substrate": "Rh(100)", "series": ["Whole layers on Rh(100), by the metal", "Whole layers of Ti, by the substrate"], "slab": "The slab was cut from the bulk crystal, and its lowest 2 atoms are held. Its cell has 9 atoms.", "method": "Plane-wave PAW DFT, with a dipole correction, a 18×18 k-mesh shifted off Γ and 0.15 eV of Gaussian smearing, from which the energies are extrapolated to none. r²SCAN+rVV10 (cutoff 450 eV) chose the structures. PBEsol (420 eV), rev-vdW-DF2 (420 eV) and RPBE (420 eV) relaxed those again wherever they give a value, with no wider search. Each of these has its own lattice constant. In the DFT code each final energy had a search for lower electronic states with collinear spins, which doesn't try every magnetic order. There is no spin–orbit, zero-point or thermal term, and no vibrations were calculated. The free atom is in each method's lowest state, which needn't be the real atom's.", "search": "Each layer has one atom in the face's smallest cell. It was relaxed from each deep hollow of the best stack so far. Each method then relaxed the best again from a shifted start with no symmetry, while the other places may be saddles. The buried layer began as the first, with its atom and the substrate's top one swapped. The face's smallest cell allows nothing with a longer period, such as a slightly denser or looser layer, a dislocation, a ripple, or an alloy or antiferromagnetic order within a layer, any of which could lie lower. The clean face is unreconstructed too, which favours wetting where the real one reconstructs.", "definitions": "A layer's energy is the best stack's with it less the best without it, for each atom, over the unstrained bulk metal. If the first is negative, a whole layer is lower than large islands on this bare surface, so the metal wets it in equilibrium. If it's positive, this pseudomorphic layer alone doesn't wet.", "known_errors": "This method missed our own mark against measurements. In r²SCAN+rVV10 the first layer's sign gave the observed growth in 29 of 35 pairs, and wrongly said 'wets' in 1 and 'does not wet' in 5, while guessing that metals alone are wetted gets 29. Most of the latter misses are cobalt's. Real growth needn't be in equilibrium, and no nitride or carbide was among those pairs. On twelve of their own faces, metals' layers, which should be zero, were within 0.04 eV of it (about 1% of their cohesive energies). The smallest cell can hold a layer that isn't stable. Growing a stack layer by layer can miss a lower one. ", "layers'_energies_over_the_bulk_metal_eV": {"layer 1": {"r²SCAN+rVV10": -0.88, "PBEsol": -0.75, "rev-vdW-DF2": -0.73, "RPBE": -0.62}, "layer 2": {"r²SCAN+rVV10": 0.02, "PBEsol": -0.05, "rev-vdW-DF2": -0.06, "RPBE": -0.01}, "layer 3": {"r²SCAN+rVV10": 0.0, "PBEsol": 0.04, "rev-vdW-DF2": 0.04, "RPBE": 0.03}}, "agreement_on_the_sign": {"layer 1": "all 4 methods agree", "layer 2": "too close to tell, as a value is within 0.04 eV of zero", "layer 3": "too close to tell, as a value is within 0.04 eV of zero"}, "first_layer's_change_of_the_surface_energy_J_per_m2": {"r²SCAN+rVV10": -1.96, "PBEsol": -1.69, "rev-vdW-DF2": -1.61, "RPBE": -1.33}, "first_layer's_binding_against_free_atoms_eV": {"r²SCAN+rVV10": 5.75, "PBEsol": 6.58, "rev-vdW-DF2": 6.11, "RPBE": 5.43}, "first_layer_buried_under_the_substrate's_top_layer_over_lying_on_it_eV": {"r²SCAN+rVV10": -0.95, "PBEsol": -0.94, "rev-vdW-DF2": -1.01, "RPBE": -1.06}, "free_atom's_unpaired_electrons": {"r²SCAN+rVV10": 4.0, "PBEsol": 4.0, "rev-vdW-DF2": 3.5, "RPBE": 3.7}, "bulk_metal_cohesive_energy_eV": {"r²SCAN+rVV10": 4.87, "PBEsol": 5.82, "rev-vdW-DF2": 5.38, "RPBE": 4.81}, "in_r²SCAN+rVV10": {"surface_cell_ang": [[2.679, 0.0], [0.0, 2.679]], "bulk_metal": "hcp, with a = 2.928 Å and c = 4.625 Å", "principal_strains_of_the_layers_percent": {"against fcc (100) at the same volume per atom": [-7.5, -7.5]}, "clean_slab": {"work_function_eV": 5.19}, "with 1 layer": {"neighbours_beneath_from_the_first_layer_up": ["4 Rh at 2.61 Å, and straight above Rh at a depth of 3.78 Å"], "bader_charges_from_the_first_layer_up_e": [0.78], "Hirshfeld_moments_from_the_first_layer_up_muB": [1.53], "top_layer's_d_band_centre_within_-10_to_8_eV_of_the_Fermi_level_eV": 0.98, "work_function_eV": 3.89, "atoms_ang": ["Rh 0.000 0.000 2.000", "Rh 1.339 1.339 3.894", "Rh 0.000 0.000 5.780", "Rh 1.339 1.339 7.686", "Rh 0.000 0.000 9.574", "Rh 1.339 1.339 11.471", "Rh 0.000 0.000 13.375", "Rh 1.339 1.339 15.237", "Rh 0.000 0.000 17.227", "Ti 1.339 1.339 19.017"]}, "with 2 layers": {"neighbours_beneath_from_the_first_layer_up": ["4 Rh at 2.73 Å, and straight above Rh at a depth of 3.89 Å", "4 Ti at 2.85 Å, and straight above Rh at a depth of 4.10 Å"], "Hirshfeld_moments_from_the_first_layer_up_muB": [0.52, -1.14], "top_layer's_d_band_centre_within_-10_to_8_eV_of_the_Fermi_level_eV": 1.5, "work_function_eV": 4.29, "atoms_ang": ["Rh 0.000 0.000 2.000", "Rh 1.339 1.339 3.894", "Rh 0.000 0.000 5.781", "Rh 1.339 1.339 7.686", "Rh 0.000 0.000 9.574", "Rh 1.339 1.339 11.468", "Rh 0.000 0.000 13.372", "Rh 1.339 1.339 15.251", "Rh 0.000 0.000 17.170", "Ti 1.339 1.339 19.139", "Ti 2.678 2.678 21.273"]}, "with 3 layers": {"neighbours_beneath_from_the_first_layer_up": ["4 Rh at 2.67 Å, and straight above Rh at a depth of 3.82 Å", "4 Ti at 3.12 Å, and straight above Rh at a depth of 4.36 Å", "4 Ti at 2.82 Å, and straight above Ti at a depth of 4.57 Å"], "Hirshfeld_moments_from_the_first_layer_up_muB": [0.7, -0.46, 1.18], "top_layer's_d_band_centre_within_-10_to_8_eV_of_the_Fermi_level_eV": 1.39, "work_function_eV": 4.24, "atoms_ang": ["Rh 0.000 0.000 2.000", "Rh 1.339 1.339 3.894", "Rh 0.000 0.000 5.781", "Rh 1.340 1.340 7.686", "Rh 0.000 0.000 9.573", "Rh 1.340 1.340 11.470", "Rh 0.000 0.000 13.371", "Rh 1.340 1.340 15.246", "Rh 0.001 0.001 17.190", "Ti 1.340 1.340 19.070", "Ti 2.679 2.679 21.547", "Ti 4.019 4.019 23.637"]}, "with the buried layer": {"top_atoms_ang": ["Rh 0.000 0.000 13.354", "Rh 1.339 1.339 15.289", "Ti 0.000 0.000 17.211", "Rh 1.339 1.339 18.985"]}}, "run_times": ["r²SCAN+rVV10 relaxation of a bulk metal in the DFT code, 2 runs (1 to 2 atoms): 9 to 12 s each on 8 vCPUs (AMD EPYC).", "r²SCAN+rVV10 relaxation of a clean slab (9 atoms): 173 s on 16 vCPUs (AMD EPYC).", "r²SCAN+rVV10 relaxation of whole layers, with the search for lower states, in the DFT code, 4 runs (10 to 12 atoms): 368 to 710 s each on 8 vCPUs (AMD EPYC).", "r²SCAN+rVV10 relaxation of whole layers from a shifted start, with no symmetry, in the DFT code, 8 runs (10 to 12 atoms): 169 to 400 s each on 8 vCPUs (AMD EPYC).", "PBEsol relaxation of a bulk metal in the DFT code, 2 runs (1 to 2 atoms): 8 to 9 s each on 8 vCPUs (AMD EPYC).", "PBEsol relaxation of a clean slab (9 atoms): 12 s on 16 vCPUs (AMD EPYC).", "PBEsol relaxation of whole layers, with the search for lower states, in the DFT code, 4 runs (10 to 12 atoms): 49 to 340 s each on 8 vCPUs (AMD EPYC).", "PBEsol relaxation of whole layers from a shifted start, with no symmetry, in the DFT code, 4 runs (10 to 12 atoms): 56 to 223 s each on 8 vCPUs (AMD EPYC).", "rev-vdW-DF2 relaxation of a bulk metal in the DFT code, 2 runs (1 to 2 atoms): 8 to 9 s each on 8 vCPUs (AMD EPYC).", "rev-vdW-DF2 relaxation of a clean slab (9 atoms): 9 s on 16 vCPUs (AMD EPYC).", "rev-vdW-DF2 relaxation of whole layers, with the search for lower states, in the DFT code, 4 runs (10 to 12 atoms): 84 to 301 s each on 8 vCPUs (AMD EPYC).", "rev-vdW-DF2 relaxation of whole layers from a shifted start, with no symmetry, in the DFT code, 4 runs (10 to 12 atoms): 60 to 428 s each on 8 vCPUs (AMD EPYC).", "RPBE relaxation of a bulk metal in the DFT code, 2 runs (1 to 2 atoms): 8 to 9 s each on 8 vCPUs (AMD EPYC).", "RPBE relaxation of a clean slab (9 atoms): 9 s on 16 vCPUs (AMD EPYC).", "RPBE relaxation of whole layers, with the search for lower states, in the DFT code, 4 runs (10 to 12 atoms): 57 to 273 s each on 8 vCPUs (AMD EPYC).", "RPBE relaxation of whole layers from a shifted start, with no symmetry, in the DFT code, 4 runs (10 to 12 atoms): 66 to 165 s each on 8 vCPUs (AMD EPYC).", "r²SCAN+rVV10 single point of a clean slab, with the search for lower states, in the DFT code (9 atoms): 136 s on 16 vCPUs (AMD EPYC).", "r²SCAN+rVV10 states of a free atom in the DFT code (1 atoms): 146 s on 8 vCPUs (AMD EPYC).", "PBEsol single point of a clean slab, with the search for lower states, in the DFT code (9 atoms): 62 s on 16 vCPUs (AMD EPYC).", "PBEsol states of a free atom in the DFT code (1 atoms): 24 s on 8 vCPUs (AMD EPYC).", "rev-vdW-DF2 single point of a clean slab, with the search for lower states, in the DFT code (9 atoms): 45 s on 16 vCPUs (AMD EPYC).", "rev-vdW-DF2 states of a free atom in the DFT code (1 atoms): 72 s on 8 vCPUs (AMD EPYC).", "RPBE single point of a clean slab, with the search for lower states, in the DFT code (9 atoms): 43 s on 16 vCPUs (AMD EPYC).", "RPBE states of a free atom in the DFT code (1 atoms): 65 s on 8 vCPUs (AMD EPYC)."]}